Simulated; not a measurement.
{"formula": "MgP2", "space_group": "P4_32_12", "property": "elastic stiffness", "method": {"name": "r²SCAN, from the stresses under strains of about 1% with the atoms relaxed, at 0 K", "program": "dft", "known_error": "In our tests of r²SCAN on semiconductors and insulators without moments, the bulk modulus was typically 6% from the measured one (167 crystals), and the shear modulus 4%, mostly too high (57)."}, "notes": ["The constants are the independent ones, in Voigt's notation, with x along a and y in the plane of a and b.", "The first three moduli are a polycrystal's, as Hill's means of Reuss's and Voigt's bounds, and they give the sound speeds and the Debye temperature. The hydrostatic bulk modulus is a single crystal's, in the limit of zero pressure. The minimum conductivity is Cahill's estimate of what vibrations alone would carry in the same solid fully disordered, at high temperature, and isn't the crystal's.", "An elastically stable crystal can still have unstable vibrations.", "The remaining notes are on the crystal's structure and ground state.", "The gap in r²SCAN is typically 20 to 30% too narrow, by our tests."], "values": {"bulk_modulus_GPa": 58.2, "shear_modulus_GPa": 24.7, "young_modulus_GPa": 65.0, "poisson_ratio": 0.31, "elastically_stable": true, "elastic_constants_GPa": {"C11": 81.3, "C12": 48.1, "C13": 42.9, "C33": 93.6, "C44": 24.8, "C66": 37.3}, "density_g_per_cm3": 2.07, "hydrostatic_bulk_modulus_GPa": 58.2, "bulk_modulus_bounds_GPa": [58.2, 58.2], "shear_modulus_bounds_GPa": [23.9, 25.5], "universal_anisotropy_index": 0.34, "bulk_over_shear_modulus": 2.35, "young_moduli_along_x_y_z_GPa": [48.5, 48.5, 65.2], "linear_compressibilities_along_x_y_z_per_TPa": [6.01, 6.01, 5.17], "longitudinal_sound_speed_km_per_s": 6.64, "transverse_sound_speed_km_per_s": 3.46, "mean_sound_speed_km_per_s": 3.87, "debye_temperature_K": 405, "minimum_lattice_thermal_conductivity_W_per_m_K": 0.93}, "structure": {"cell": {"a": 5.31, "c": 19.639}, "sites": [["Mg", "8b", 0.1256, 0.3535, 0.1991], ["P", "8b", 0.0191, 0.0225, 0.6272], ["P", "8b", 0.196, 0.7199, 0.436]], "relaxed_in": "r²SCAN", "starting_structure": "a guess, made by putting other elements into another crystal's structure, and relaxing or resizing it with learned potentials"}, "ground_state": {"method": "r²SCAN", "program": "dft", "energy_above_hull_meV_per_atom": 60, "magnetic_order": "none"}, "run_times": {"this_property": ["r²SCAN relaxation in a fixed cell for the elastic constants, 5 runs (24 atoms, 32 k-points): from 11 s (3 steps) to 30 s (5 steps) on 16 vCPUs (AMD EPYC), summing to 1.9 min."]}}